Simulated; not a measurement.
{"material": "F-43m CuCl(111)A on P-3m1 SnSe₂(0001)", "family": "junctions of semiconductors and insulators", "design": {"substrate": "SnSe2", "film": "CuCl", "fit": 1}, "method": "One abrupt interface between two stoichiometric slabs in vacuum, at 0 K, with the film strained to the substrate. Indices are on the axes of each space group's standard setting. Each crystal was relaxed beforehand in r²SCAN+rVV10 in VASP. The learned potential PET-MAD ranked its faces and endings, and with D3 chose the arrangement, and but for magnetic metals and some other magnets set the film's thinning and inner displacements and each slab's far face, which DFT holds as they are. r²SCAN+rVV10 in our DFT code (PAW, 480 eV, dipole correction) relaxed up to 6 Å on each side of the interface, and the same atoms of each slab alone, for up to three pairs of endings. The values are those of the pair with the highest work of separation less the cost of its two cuts, which is the potential's less what the bare slabs gain in DFT. Band edges are those of the unstrained bulk crystals in HSE06, plus any spin–orbit shift from r²SCAN in VASP, lined up by the atoms' potentials in each slab's middle, and followed to the interface along any field there.", "check_against_measurements": {"summary": "The valence offsets were compared with published measurements on 103 pairs, whatever face was measured, and the conduction offsets on 40, many of them derived from measured gaps. They were 0.91 and 0.93 eV off (root mean square). Half of the valence offsets were within 0.38 eV, but 19 missed by over 1 eV, and the worst by 3.9 eV. Sorted afterwards, those with a face that is said to be made neutral by a partly filled plane, or with a warning of a field, did no better than predicting no change, and those with a gap of over 6 eV were about 1.2 eV off. The work and the dipole are unchecked. About a fifth of the library was added after this comparison: most of its magnets, ordered alloys and semimetals, every crystal of over 24 atoms, and those with Pr, Nd or a noble gas.", "properties": {"valence offset": {"bar": "missed, with a mean error in a change of 0.92 eV, against a bar of 0.35 and 1.76 for predicting no change", "least_change_taken_as_resolved": "0.95 eV"}, "conduction offset": {"bar": "missed, with a mean error in a change of 0.70 eV, against a bar of 0.35 and 1.42 for predicting no change", "least_change_taken_as_resolved": "0.95 eV"}}}, "known_limit": "Our DFT code often warns that a k-mesh, which is shifted off Γ, lacks the crystal's symmetry. For 107 bulk crystals with that warning, the HSE06 gaps were within 0.1 eV of VASP's. Its effect on the slabs is untested.", "warnings": ["Nothing tests how far the two crystals would react in time, or whether this interface could be grown. Other faces, endings or oxygen contents can give very different values."], "caution": "Some of these results are doubtful; see the notes after them.", "substrate": {"formula": "SnSe2", "space_group": "P-3m1", "lattice_lengths_A": [3.835, 3.835, 6.22], "face": "(0001)", "cells_in_the_ending": 1, "outer_planes_before_relaxing": "Se, Sn at 1.6 Å", "on_the_relaxed_bare_face": "each element's outermost atom lies at a depth of 0.0 Å for Se and 1.6 Å for Sn", "hse06_gap_eV": 1.27, "r2scan_rvv10_gap_without_spin_orbit_coupling_eV": 0.89, "spin_orbit_coupling_included": true, "bare_ionisation_energy_eV": 6.45, "bare_electron_affinity_eV": 5.18}, "film": {"formula": "CuCl", "space_group": "F-43m", "lattice_lengths_A": [5.329, 5.329, 5.329], "face": "(111)A", "cells_in_the_ending": 4, "outer_planes_before_relaxing": "Cu₃, Cl₄ at 0.8 Å", "on_the_relaxed_bare_face": "each element's outermost atom lies at a depth of 0.0 Å for Cl and 0.3 Å for Cu", "note": "The lattice lengths are the unstrained crystal's, and the bare levels the strained film's.", "hse06_gap_eV": 2.36, "r2scan_rvv10_gap_without_spin_orbit_coupling_eV": 0.94, "spin_orbit_coupling_included": true, "bare_ionisation_energy_eV": 5.64, "bare_electron_affinity_eV": 3.28}, "fit": "4 cells of CuCl(111)A on 4 of SnSe₂(0001), with [1-10] along [11-20], in 50.9 Å² and 112 atoms; the film is strained by +1.8% and +1.8% in the plane and −1.9% along its normal", "values": {"valence_offset_eV": 0.17, "conduction_offset_eV": 1.27, "work_of_separation_J_per_m2": 0.52, "shortest_distance_across_A": 2.32, "interface_dipole_eV": -0.64, "alignment": "staggered (type II), with the lower conduction edge in SnSe₂ and the higher valence edge in CuCl"}, "standard_errors": {"valence_offset_eV": 0.2, "conduction_offset_eV": 0.2, "interface_dipole_eV": 0.2}, "definitions": {"valence_offset_eV": "The film's valence edge less the substrate's.", "conduction_offset_eV": "The film's conduction edge less the substrate's.", "work_of_separation_J_per_m2": "The energy to part the interface into two relaxed slabs, with the film still strained.", "shortest_distance_across_A": "The shortest distance between an atom of the substrate and one of the film.", "interface_dipole_eV": "How far joining raises the film's levels against the substrate's, from where a common vacuum level puts them.", "standard_errors": "Rough allowances for tied endings, a field in a slab, charge in r²SCAN's bands or a semimetal's gap on the k-mesh. They aren't statistical, and leave out the method's own error."}, "search": ["the learned potential PET-MAD, with D3's dispersion, relaxed 32 placings of 2 pairs of endings, and has a work of separation of 0.54 J/m² for this one", "SnSe₂ ends, before relaxing and in one cell of its face, in Se, Sn at 1.6 Å", "CuCl(111)A is made neutral by a partly filled outer plane, and ends, before relaxing and in 4 cells of its face, in Cu₃, Cl₄ at 0.8 Å"], "other_endings": ["in the same DFT with CuCl ending in Cl, Cu₄ at 2.3 Å, which ranks 0.56 J/m² behind: valence offset +0.26 eV, conduction offset +1.36 eV, dipole +0.13 eV and work of separation 0.17 J/m², with a bare ionisation energy of 6.32 eV for CuCl and Cu–Se nearest across (its joined cell's furthest atom, of Cl, moved 2.49 Å; less sure, for a field in a slab, charge in r²SCAN's own bands, a rearranged joined cell and a rearranged bare slab)"], "bonding": "shortest distance across 2.32 Å (Cu–Se, the film's atom first); contacts within 1.17 times their covalent radii and 0.7 Å of both atoms' shortest: Cu–Se 5.9 per nm² at 2.32 Å", "structure": {"cell_A": [[7.669, 0.0, 0.0], [-3.834, 6.642, 0.0], [0.0, 0.0, 60.48]], "symbols": "Se Sn Se Se Sn Se Se Sn Se Se Sn Se Se Sn Se Se Sn Se Se Sn Se Se Sn Se Se Sn Se Se Sn Se Se Sn Se Se Sn Se Se Sn Se Se Sn Se Se Sn Se Se Sn Se Cu Cl Cl Cl Cl Cu Cu Cu Cu Cl Cl Cl Cl Cu Cu Cu Cu Cl Cl Cl Cl Cu Cu Cu Cu Cl Cl Cl Cl Cu Cu Cu Cu Cl Cl Cl Cl Cu Cu Cu Cu Cl Cl Cl Cl Cu Cu Cu Cu Cl Cl Cl Cl Cu Cu Cu Cu Cl Cl Cl Cl Cu Cu Cu", "substrate_atoms": 48, "positions_from_the_learned_potential_A": [[1.92, 1.11, 7.16], [0.01, 0.0, 8.73], [0.0, 2.22, 10.3], [1.92, 1.11, 13.33], [0.0, 0.0, 14.91], [0.0, 2.21, 16.48], [1.92, 1.11, 19.55], [0.0, 0.0, 21.13], [0.0, 2.21, 22.7], [1.92, 1.1, 25.69], [-3.83, 6.64, 27.23], [0.01, 2.21, 28.84], [0.01, 4.43, 7.16], [-1.91, 3.32, 8.73], [-1.91, 5.54, 10.3], [0.0, 4.43, 13.33], [-1.92, 3.32, 14.91], [-1.92, 5.53, 16.48], [0.0, 4.43, 19.55], [-1.92, 3.32, 21.13], [-1.92, 5.53, 22.7], [0.01, 4.43, 25.74], [5.73, 3.3, 27.25], [-1.91, 5.53, 28.84], [5.76, 1.11, 7.16], [3.84, 0.0, 8.73], [3.84, 2.22, 10.3], [5.75, 1.11, 13.33], [3.83, -0.0, 14.91], [3.83, 2.21, 16.48], [5.75, 1.11, 19.55], [3.83, -0.0, 21.13], [3.83, 2.21, 22.7], [5.76, 1.1, 25.69], [3.84, 0.03, 27.26], [3.84, 2.21, 28.87], [3.84, 4.43, 7.16], [1.93, 3.32, 8.73], [1.92, 5.54, 10.3], [3.83, 4.43, 13.33], [1.92, 3.32, 14.91], [1.92, 5.53, 16.48], [3.83, 4.43, 19.55], [1.92, 3.32, 21.13], [1.92, 5.53, 22.7], [3.84, 4.43, 25.69], [1.96, 3.3, 27.25], [1.93, 5.53, 28.84], [-0.58, 1.73, 52.87], [-3.35, 6.56, 52.87], [0.18, 6.52, 53.27], [2.13, 3.31, 53.32], [-1.83, 3.44, 53.1], [3.82, 3.4, 51.91], [0.26, 4.27, 52.56], [2.36, 1.22, 52.25], [4.93, 1.09, 51.73], [4.0, 4.49, 49.92], [0.16, 4.45, 50.16], [1.98, 1.06, 49.9], [5.89, 1.11, 49.75], [3.85, 2.25, 49.58], [0.16, 2.34, 49.38], [-1.63, 5.49, 49.27], [2.02, 5.44, 49.3], [3.91, 2.21, 47.0], [0.07, 2.21, 47.0], [-1.84, 5.53, 47.0], [1.99, 5.53, 47.0], [0.07, 6.63, 46.3], [-3.76, 6.63, 46.3], [-1.84, 3.31, 46.3], [1.99, 3.31, 46.3], [0.07, 6.63, 43.98], [-3.76, 6.63, 43.98], [-1.84, 3.31, 43.98], [1.99, 3.31, 43.98], [0.07, 4.42, 43.28], [3.91, 4.42, 43.28], [5.83, 1.1, 43.28], [1.99, 1.1, 43.28], [0.07, 4.42, 40.96], [3.91, 4.42, 40.96], [5.83, 1.1, 40.96], [1.99, 1.1, 40.96], [0.07, 2.21, 40.27], [3.91, 2.21, 40.27], [1.99, 5.53, 40.27], [-1.84, 5.53, 40.27], [0.07, 2.21, 37.94], [3.91, 2.21, 37.94], [1.99, 5.53, 37.94], [-1.84, 5.53, 37.94], [-3.76, 6.63, 37.25], [0.07, 6.63, 37.25], [1.99, 3.31, 37.25], [-1.84, 3.31, 37.25], [-3.76, 6.63, 34.95], [3.9, 0.0, 34.94], [1.98, 3.32, 34.94], [-1.86, 3.31, 34.94], [3.91, 4.43, 34.17], [0.07, 4.42, 34.22], [2.0, 1.09, 34.17], [5.86, 1.08, 34.16], [3.84, 4.43, 31.93], [0.01, 4.44, 31.93], [1.93, 1.12, 31.93], [5.75, 1.12, 31.92], [0.01, 2.15, 31.2], [-1.98, 5.58, 31.2], [2.0, 5.59, 31.2]], "relaxed_positions_A": [[1.92, 1.11, 7.16], [0.01, 0.0, 8.73], [0.0, 2.22, 10.3], [1.92, 1.11, 13.33], [0.0, 0.0, 14.91], [0.0, 2.21, 16.48], [1.92, 1.11, 19.55], [0.0, 0.0, 21.13], [0.0, 2.21, 22.7], [1.92, 1.11, 25.69], [-3.83, 6.64, 27.25], [0.01, 2.22, 28.86], [0.01, 4.43, 7.16], [-1.91, 3.32, 8.73], [-1.91, 5.54, 10.3], [0.0, 4.43, 13.33], [-1.92, 3.32, 14.91], [-1.92, 5.53, 16.48], [0.0, 4.43, 19.55], [-1.92, 3.32, 21.13], [-1.92, 5.53, 22.7], [0.01, 4.43, 25.73], [5.73, 3.3, 27.27], [-1.9, 5.53, 28.86], [5.76, 1.11, 7.16], [3.84, 0.0, 8.73], [3.84, 2.22, 10.3], [5.75, 1.11, 13.33], [3.83, 0.0, 14.91], [3.83, 2.21, 16.48], [5.75, 1.11, 19.55], [3.83, 0.0, 21.13], [3.83, 2.21, 22.7], [5.76, 1.11, 25.69], [3.84, 0.03, 27.27], [3.85, 2.21, 28.89], [3.84, 4.43, 7.16], [1.93, 3.32, 8.73], [1.92, 5.54, 10.3], [3.83, 4.43, 13.33], [1.92, 3.32, 14.91], [1.92, 5.53, 16.48], [3.83, 4.43, 19.55], [1.92, 3.32, 21.13], [1.92, 5.53, 22.7], [3.84, 4.43, 25.69], [1.96, 3.3, 27.27], [1.93, 5.53, 28.86], [-0.59, 1.73, 52.89], [-3.36, 6.56, 52.89], [0.17, 6.52, 53.28], [2.12, 3.31, 53.34], [-1.84, 3.44, 53.12], [3.81, 3.41, 51.93], [0.25, 4.28, 52.58], [2.35, 1.23, 52.27], [4.92, 1.09, 51.75], [3.99, 4.49, 49.94], [0.15, 4.45, 50.18], [1.96, 1.06, 49.92], [5.88, 1.11, 49.77], [3.84, 2.25, 49.6], [0.14, 2.34, 49.4], [-1.65, 5.49, 49.29], [2.0, 5.45, 49.32], [3.9, 2.21, 47.02], [0.06, 2.21, 47.02], [-1.85, 5.53, 47.02], [1.98, 5.53, 47.02], [0.06, 6.64, 46.32], [-3.77, 6.64, 46.32], [-1.85, 3.32, 46.32], [1.98, 3.32, 46.32], [0.06, 6.64, 44.0], [-3.77, 6.64, 44.0], [-1.85, 3.32, 44.0], [1.98, 3.32, 44.0], [0.06, 4.42, 43.3], [3.9, 4.42, 43.3], [5.82, 1.1, 43.3], [1.98, 1.1, 43.3], [0.06, 4.42, 40.98], [3.9, 4.42, 40.98], [5.82, 1.1, 40.98], [1.98, 1.1, 40.98], [0.06, 2.21, 40.29], [3.9, 2.21, 40.29], [1.98, 5.53, 40.29], [-1.85, 5.53, 40.29], [0.06, 2.21, 37.96], [3.9, 2.21, 37.96], [1.98, 5.53, 37.96], [-1.85, 5.53, 37.96], [-3.77, 6.64, 37.27], [0.06, 6.64, 37.27], [1.98, 3.32, 37.27], [-1.85, 3.32, 37.27], [-3.77, 6.64, 34.97], [3.9, -0.0, 34.96], [1.98, 3.32, 34.96], [-1.86, 3.31, 34.96], [3.9, 4.43, 34.2], [0.06, 4.42, 34.23], [1.99, 1.1, 34.2], [5.84, 1.09, 34.2], [3.85, 4.43, 31.94], [0.01, 4.43, 31.93], [1.93, 1.12, 31.94], [5.76, 1.12, 31.94], [0.01, 2.14, 31.18], [-1.98, 5.59, 31.18], [2.01, 5.59, 31.18]], "largest_force_eV_per_A": 0.015}, "notes_on_the_results": {"warnings": ["The slab of CuCl carries a field, by which its levels are put 0.26 eV higher at the interface than in its middle. The values are less sure for that.", "CuCl's bare levels, and so the dipole, are those of its partly filled plane, and may be far from a real surface's. So may the line-up, where the crystals hardly bond.", "In r²SCAN's narrower gaps the two crystals' bands overlap, so charge that passes between them may make the offsets too small."]}, "run_times": ["structure search with the learned potential PET-MAD and D3 (112 atoms): 222 s on 16 vCPUs (Intel Xeon).", "r²SCAN+rVV10 potentials and edges of a bulk crystal in our DFT code, 2 runs (2 to 3 atoms): 4 to 5 s each on 16 vCPUs (AMD EPYC, Intel Xeon).", "HSE06 band edges of a bulk crystal in our DFT code, 2 runs (2 to 3 atoms): 5 to 6 s each on 16 vCPUs (AMD EPYC).", "r²SCAN+rVV10 relaxation of a slab in our DFT code, 5 runs (48 to 112 atoms): 110 to 1,190 s each on 16 vCPUs (Intel Xeon).", "r²SCAN+rVV10 single point of a slab in our DFT code, 5 runs (48 to 112 atoms): 27 to 507 s each on 16 vCPUs (AMD EPYC, Intel Xeon)."]}